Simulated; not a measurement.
{"material": "P2₁3 CoSi(100) on P-4m2 InGaAs₂(100) [zincblende (110)]", "family": "metals on semiconductors and insulators", "design": {"substrate": "InGaAs2", "film": "CoSi", "fit": 1}, "method": "One abrupt interface between two stoichiometric slabs in vacuum, at 0 K, with the film strained to the substrate. Indices are on the axes of each space group's standard setting. Each crystal was relaxed beforehand in r²SCAN+rVV10 in VASP. The learned potential PET-MAD ranked its faces and endings, and with D3 chose the arrangement, and but for magnetic metals and some other magnets set the film's thinning and inner displacements and each slab's far face, which DFT holds as they are. r²SCAN+rVV10 in our DFT code (PAW, 480 eV, dipole correction) relaxed up to 6 Å on each side of the interface, and the same atoms of each slab alone, for up to three pairs of endings. The values are those of the pair with the highest work of separation less the cost of its two cuts, which is the potential's less what the bare slabs gain in DFT. Band edges are those of the unstrained bulk crystals in HSE06, plus any spin–orbit shift from r²SCAN in VASP, lined up by the atoms' potentials in each slab's middle, and followed to the interface along any field there.", "check_against_measurements": {"summary": "The barriers were compared with published measurements on 249 pairs, whatever face was measured and with a pair's two barriers related by its measured gap, and were 0.45 eV off for electrons and 0.53 for holes (root mean square), with the largest misses on wide gaps. Their differences between two substrates under one metal beat predicting none, though for electrons only narrowly without the gaps of over 5 eV, but those between two metals on one substrate didn't: they were 0.44 eV off against 0.38, though 70% of those measured at 0.2 eV or more had the right sign. The works were compared with those of 62 pairs, mostly from liquid drops on ceramics or glass and then raised by 28% (the median by which the solid metals' calculated surface energies exceed their liquids' measured surface tensions), and were 0.76 J/m² too high on average, most of all on nitrides, SiC and diamond, and their differences were worse than predicting none (1.04 against 0.54 J/m²). The dipole is unchecked. Where two metals' barriers were calculated to differ by 0.65 eV or more, the measured difference was typically a third of that, so a ranking of metals is the calculation's, and may not hold in real contacts. The 25 electron barriers that were calculated at 0.6 eV or less, with 1.5 eV or more for holes, were 0.5 eV too low on average. About a fifth of the library was added after this comparison: most of its magnets, ordered alloys and semimetals, every crystal of over 24 atoms, and those with Pr, Nd or a noble gas. Eleven electron barriers with those metals, seven of them Cr's, were then 0.77 eV off, or 0.43 without Cr on BN, which was 2.2 eV too low. Three more were stopped unfinished.", "properties": {"electron barrier": {"bar": "missed, with an error in a change of substrate of 0.63 eV, against a bar of 0.40 and 1.31 for predicting no change", "least_change_taken_as_resolved": "0.65 eV"}, "hole barrier": {"bar": "missed, with an error in a change of substrate of 0.80 eV, against a bar of 0.40 and 1.71 for predicting no change", "least_change_taken_as_resolved": "0.8 eV"}}, "failed": {"a barrier's change between two metals on one substrate": "an error of 0.44 eV, against a bar of 0.40 and 0.38 for predicting no change", "work of separation": "an error in a change of 1.04 J/m², against a bar of 0.45 and 0.54 for predicting no change"}}, "known_limit": "Against measurements of liquid metals on crystals with a gap, this method's works of separation did worse than predicting no change. They are those of ideal, clean faces, and can be many times the measured ones, above all on diamond, SiC and nitrides.", "warnings": ["Under this face, InGaAs₂'s ordered cell has planes with unlike shares of In and Ga, where a random alloy's are alike. So its bare levels and the values belong to this ordering and ending, and needn't be the alloy's.", "InGaAs₂ is a small ordered cell, which stands for a crystal whose mixed atoms are usually disordered. Its gap and band edges may differ from a random one's by a few tenths of an eV.", "Nothing tests how far the two crystals would react in time, or whether this interface could be grown. Other faces, endings or oxygen contents can give very different values."], "caution": "Some of these results are doubtful; see the notes after them.", "substrate": {"formula": "InGaAs2", "space_group": "P-4m2", "lattice_lengths_A": [4.129, 4.129, 5.929], "face": "(100)", "cells_in_the_ending": 1, "outer_planes_before_relaxing": "GaAs, InAs at 2.1 Å", "on_the_relaxed_bare_face": "each element's outermost atom lies at a depth of 0.0 Å for As, 0.8 Å for Ga and 2.2 Å for In", "hse06_gap_eV": 0.56, "r2scan_rvv10_gap_without_spin_orbit_coupling_eV": 0.33, "spin_orbit_coupling_included": true, "bare_ionisation_energy_eV": 5.18, "bare_electron_affinity_eV": 4.62}, "film": {"formula": "CoSi", "space_group": "P2_13", "lattice_lengths_A": [4.376, 4.376, 4.376], "face": "(100)", "cells_in_the_ending": 1, "outer_planes_before_relaxing": "CoSi, CoSi at 0.9 Å, CoSi at 2.2 Å", "on_the_relaxed_bare_face": "each element's outermost atom lies at a depth of 0.0 Å for Si and 0.0 Å for Co", "note": "The lattice lengths are the unstrained crystal's, and the bare levels the strained film's.", "bare_work_function_eV": 4.64}, "fit": "4 cells of CoSi(100) on 3 of InGaAs₂(100), with [011] along [001], in 73.4 Å² and 168 atoms; the film is strained by +0.1% and −4.2% in the plane and +1.9% along its normal", "values": {"electron_barrier_eV": -0.03, "hole_barrier_eV": 0.58, "work_of_separation_J_per_m2": 1.44, "shortest_distance_across_A": 2.34, "interface_dipole_eV": 0.05}, "standard_errors": {"work_of_separation_J_per_m2": 0.05, "electron_barrier_eV": 0.25, "hole_barrier_eV": 0.25, "interface_dipole_eV": 0.2, "shortest_distance_across_A": 0.03}, "definitions": {"electron_barrier_eV": "The substrate's conduction edge less the Fermi level.", "hole_barrier_eV": "The Fermi level less the substrate's valence edge.", "work_of_separation_J_per_m2": "The energy to part the interface into two relaxed slabs, with the film still strained.", "shortest_distance_across_A": "The shortest distance between an atom of the substrate and one of the film.", "interface_dipole_eV": "How far joining raises the film's levels against the substrate's, from where a common vacuum level puts them.", "standard_errors": "Rough allowances for tied endings, a field in a slab, charge in r²SCAN's bands or a semimetal's gap on the k-mesh. They aren't statistical, and leave out the method's own error."}, "search": ["the learned potential PET-MAD, with D3's dispersion, relaxed 32 placings of 2 pairs of endings, and has a work of separation of 1.40 J/m² for this one", "InGaAs₂ ends, before relaxing and in one cell of its face, in GaAs, InAs at 2.1 Å", "CoSi ends, before relaxing and in one cell of its face, in CoSi, CoSi at 0.9 Å, CoSi at 2.2 Å", "InGaAs₂'s indices are on its ordered cell's axes, and its (100) is the (110) face of its parent zincblende", "CoSi is chiral, and the search may have laid it in either hand"], "other_endings": ["in the same DFT with InGaAs₂ ending in InAs, GaAs at 2.1 Å, which ranks 0.11 J/m² behind: electron barrier 0.27 eV, hole barrier 0.29 eV, dipole −0.01 eV and work of separation 1.34 J/m², with a bare ionisation energy of 4.94 eV for InGaAs₂ and Si–As nearest across (its joined cell's furthest atom, of In, moved 0.35 Å)", "another pair of endings ties with the first, in this ranking or in the potential's alone, so its values could have come first"], "bonding": "shortest distance across 2.34 Å (Co–Ga, the film's atom first); contacts within 1.17 times their covalent radii and 0.7 Å of both atoms' shortest: Co–Ga 5.4 per nm² at 2.34–2.72 Å, Si–As 4.1 per nm² at 2.39–2.55 Å, Co–As 4.1 per nm² at 2.40–2.47 Å, Si–Ga 2.7 per nm² at 2.64–2.70 Å", "structure": {"cell_A": [[0.0, 5.929, 0.0], [-12.386, 0.0, 0.0], [0.0, 0.0, 50.4]], "symbols": "In As Ga As In As Ga As In As Ga As In As Ga As In As Ga As In As Ga As In As Ga As In As Ga As In As Ga As In As Ga As In As Ga As In As Ga As In As Ga As In As Ga As In As Ga As In As Ga As In As Ga As In As Ga As Co Si Si Co Co Si Si Co Co Si Si Co Co Si Si Co Co Si Si Co Co Si Si Co Co Si Si Co Co Si Si Co Co Si Si Co Co Si Si Co Co Si Si Co Co Si Si Co Co Si Si Co Co Si Si Co Co Si Si Co Co Si Si Co Co Si Si Co Co Si Si Co Co Si Si Co Co Si Si Co Co Si Si Co Co Si Si Co Co Si Si Co Co Si Si Co", "substrate_atoms": 72, "positions_from_the_learned_potential_A": [[-8.26, 5.51, 7.49], [-6.2, 4.1, 6.86], [-6.19, 2.98, 9.06], [-8.26, 1.6, 9.1], [-8.26, 5.92, 11.19], [-6.19, 4.31, 11.17], [-6.19, 2.96, 13.24], [-8.26, 1.6, 13.24], [-8.26, 0.0, 15.31], [-6.19, 4.33, 15.31], [-6.19, 2.96, 17.37], [-8.26, 1.6, 17.37], [-8.26, 0.0, 19.44], [-6.19, 4.33, 19.44], [-6.19, 2.96, 21.5], [-8.26, 1.6, 21.5], [-8.26, 0.0, 23.56], [-6.19, 4.33, 23.56], [-6.13, 2.96, 25.63], [-8.26, 1.64, 25.59], [-8.28, 5.7, 27.38], [-6.17, 4.28, 27.75], [-6.64, 2.93, 29.77], [-8.32, 1.13, 29.58], [-4.13, 5.51, 7.49], [-2.07, 4.1, 6.86], [-2.06, 2.98, 9.06], [-4.13, 1.6, 9.1], [-4.13, 5.92, 11.19], [-2.06, 4.31, 11.17], [-2.06, 2.96, 13.24], [-4.13, 1.6, 13.24], [-4.13, 0.0, 15.31], [-2.06, 4.33, 15.31], [-2.06, 2.96, 17.37], [-4.13, 1.6, 17.37], [-4.13, 0.0, 19.44], [-2.06, 4.33, 19.44], [-2.06, 2.96, 21.5], [-4.13, 1.6, 21.5], [-4.13, 0.0, 23.56], [-2.06, 4.33, 23.56], [-2.1, 2.99, 25.65], [-4.13, 1.56, 25.7], [-4.15, 0.09, 27.93], [-2.02, 4.53, 27.63], [-2.01, 3.64, 29.9], [-4.12, 2.22, 29.6], [-0.01, 5.51, 7.49], [-10.33, 4.1, 6.86], [-10.32, 2.98, 9.06], [-12.39, 1.6, 9.1], [-12.38, 5.92, 11.19], [-10.32, 4.31, 11.17], [-10.32, 2.96, 13.24], [0.0, 1.6, 13.24], [0.0, 0.0, 15.31], [-10.32, 4.33, 15.31], [-10.32, 2.96, 17.37], [0.0, 1.6, 17.37], [0.0, 0.0, 19.44], [-10.32, 4.33, 19.44], [-10.32, 2.96, 21.5], [0.0, 1.6, 21.5], [0.0, 0.0, 23.56], [-10.32, 4.33, 23.56], [-10.37, 2.92, 25.55], [-0.02, 1.6, 25.64], [-12.28, 0.08, 27.76], [-10.38, 4.2, 27.64], [-10.37, 2.66, 29.52], [-0.52, 1.55, 29.93], [-7.44, 1.84, 43.46], [-8.44, 3.89, 43.54], [-5.85, 3.27, 42.83], [-9.92, 2.39, 42.63], [-7.72, 3.31, 41.33], [-9.9, 4.22, 41.34], [-9.31, 1.82, 40.51], [-8.35, 5.64, 40.44], [-7.45, 1.8, 39.16], [-8.36, 3.85, 39.11], [-5.85, 3.28, 38.3], [-9.91, 2.42, 38.25], [-7.7, 3.3, 36.95], [-9.89, 4.21, 36.89], [-9.32, 1.82, 36.07], [-8.34, 5.64, 36.04], [-7.46, 1.8, 34.77], [-8.37, 3.86, 34.69], [-5.84, 3.29, 33.85], [-9.93, 2.45, 33.84], [-7.73, 3.3, 32.57], [-9.87, 4.19, 32.24], [-9.29, 1.78, 31.76], [-8.26, 5.69, 31.58], [-1.25, 1.84, 43.46], [-2.25, 3.89, 43.54], [-12.04, 3.27, 42.83], [-3.73, 2.39, 42.63], [-1.52, 3.31, 41.33], [-3.7, 4.22, 41.34], [-3.12, 1.82, 40.51], [-2.16, 5.64, 40.44], [-1.26, 1.8, 39.16], [-2.17, 3.85, 39.11], [-12.04, 3.28, 38.3], [-3.72, 2.42, 38.25], [-1.51, 3.3, 36.95], [-3.7, 4.21, 36.89], [-3.12, 1.82, 36.07], [-2.15, 5.64, 36.03], [-1.27, 1.79, 34.75], [-2.17, 3.85, 34.67], [-12.03, 3.27, 33.85], [-3.71, 2.43, 33.81], [-1.52, 3.26, 32.54], [-3.7, 4.22, 32.33], [-3.08, 1.7, 31.67], [-2.0, 5.59, 31.53], [-10.54, 4.81, 43.46], [-11.54, 0.92, 43.54], [-8.95, 0.31, 42.83], [-0.64, 5.35, 42.63], [-10.81, 0.34, 41.33], [-0.61, 1.26, 41.34], [-0.02, 4.78, 40.51], [-11.45, 2.68, 40.44], [-10.55, 4.76, 39.16], [-11.46, 0.88, 39.11], [-8.94, 0.32, 38.3], [-0.62, 5.39, 38.25], [-10.8, 0.33, 36.95], [-0.6, 1.25, 36.89], [-0.03, 4.78, 36.08], [-11.44, 2.67, 36.04], [-10.56, 4.75, 34.78], [-11.45, 0.88, 34.7], [-8.92, 0.3, 33.86], [-0.61, 5.37, 33.85], [-10.78, 0.28, 32.61], [-0.59, 1.2, 32.44], [-12.29, 4.72, 31.68], [-11.43, 2.6, 31.59], [-4.35, 4.81, 43.46], [-5.34, 0.92, 43.54], [-2.75, 0.31, 42.83], [-6.83, 5.35, 42.63], [-4.62, 0.34, 41.33], [-6.8, 1.26, 41.34], [-6.22, 4.78, 40.51], [-5.25, 2.68, 40.44], [-4.35, 4.76, 39.16], [-5.26, 0.88, 39.11], [-2.75, 0.32, 38.3], [-6.82, 5.39, 38.25], [-4.61, 0.33, 36.95], [-6.8, 1.25, 36.89], [-6.22, 4.78, 36.08], [-5.24, 2.67, 36.03], [-4.35, 4.76, 34.76], [-5.26, 0.89, 34.69], [-2.73, 0.28, 33.84], [-6.82, 5.4, 33.86], [-4.6, 0.31, 32.6], [-6.78, 1.23, 32.41], [-6.16, 4.79, 31.67], [-5.26, 2.67, 31.66]], "relaxed_positions_A": [[-8.26, 5.51, 7.49], [-6.2, 4.1, 6.86], [-6.19, 2.98, 9.06], [-8.26, 1.6, 9.1], [-8.26, 5.92, 11.19], [-6.19, 4.31, 11.17], [-6.19, 2.96, 13.24], [-8.26, 1.6, 13.24], [-8.26, 0.0, 15.31], [-6.19, 4.33, 15.31], [-6.19, 2.96, 17.37], [-8.26, 1.6, 17.37], [-8.26, 0.0, 19.44], [-6.19, 4.33, 19.44], [-6.19, 2.96, 21.5], [-8.26, 1.6, 21.5], [-8.26, 0.0, 23.56], [-6.19, 4.33, 23.56], [-6.12, 2.96, 25.64], [-8.25, 1.63, 25.6], [-8.25, 5.66, 27.36], [-6.13, 4.26, 27.77], [-6.7, 2.93, 29.83], [-8.33, 1.07, 29.58], [-4.13, 5.51, 7.49], [-2.07, 4.1, 6.86], [-2.06, 2.98, 9.06], [-4.13, 1.6, 9.1], [-4.13, 5.92, 11.19], [-2.06, 4.31, 11.17], [-2.06, 2.96, 13.24], [-4.13, 1.6, 13.24], [-4.13, 0.0, 15.31], [-2.06, 4.33, 15.31], [-2.06, 2.96, 17.37], [-4.13, 1.6, 17.37], [-4.13, 0.0, 19.44], [-2.06, 4.33, 19.44], [-2.06, 2.96, 21.5], [-4.13, 1.6, 21.5], [-4.13, 0.0, 23.56], [-2.06, 4.33, 23.56], [-2.09, 3.0, 25.66], [-4.11, 1.56, 25.7], [-4.13, 0.12, 27.95], [-1.98, 4.56, 27.59], [-2.02, 3.7, 29.89], [-4.1, 2.26, 29.59], [-0.01, 5.51, 7.49], [-10.33, 4.1, 6.86], [-10.32, 2.98, 9.06], [-12.39, 1.6, 9.1], [-12.38, 5.92, 11.19], [-10.32, 4.31, 11.17], [-10.32, 2.96, 13.24], [0.0, 1.6, 13.24], [0.0, 0.0, 15.31], [-10.32, 4.33, 15.31], [-10.32, 2.96, 17.37], [0.0, 1.6, 17.37], [0.0, 0.0, 19.44], [-10.32, 4.33, 19.44], [-10.32, 2.96, 21.5], [0.0, 1.6, 21.5], [0.0, 0.0, 23.56], [-10.32, 4.33, 23.56], [-10.37, 2.92, 25.56], [-0.02, 1.61, 25.62], [-12.22, 0.12, 27.76], [-10.37, 4.18, 27.65], [-10.41, 2.57, 29.5], [-0.51, 1.56, 29.92], [-7.46, 1.84, 43.51], [-8.46, 3.88, 43.59], [-5.87, 3.27, 42.88], [-9.95, 2.39, 42.67], [-7.74, 3.31, 41.38], [-9.92, 4.22, 41.39], [-9.34, 1.82, 40.55], [-8.37, 5.64, 40.49], [-7.47, 1.79, 39.21], [-8.38, 3.84, 39.16], [-5.87, 3.28, 38.34], [-9.93, 2.42, 38.3], [-7.72, 3.29, 37.0], [-9.91, 4.21, 36.94], [-9.33, 1.81, 36.11], [-8.36, 5.64, 36.08], [-7.47, 1.8, 34.78], [-8.38, 3.85, 34.7], [-5.86, 3.28, 33.87], [-9.95, 2.45, 33.84], [-7.73, 3.3, 32.54], [-9.87, 4.2, 32.26], [-9.29, 1.78, 31.76], [-8.25, 5.69, 31.59], [-1.27, 1.84, 43.51], [-2.27, 3.88, 43.59], [-12.06, 3.27, 42.88], [-3.75, 2.39, 42.67], [-1.54, 3.31, 41.38], [-3.73, 4.22, 41.39], [-3.14, 1.82, 40.55], [-2.18, 5.64, 40.49], [-1.28, 1.79, 39.21], [-2.19, 3.84, 39.16], [-12.06, 3.28, 38.34], [-3.74, 2.42, 38.3], [-1.53, 3.29, 37.0], [-3.72, 4.21, 36.94], [-3.14, 1.81, 36.11], [-2.17, 5.63, 36.07], [-1.27, 1.79, 34.77], [-2.19, 3.84, 34.7], [-12.05, 3.27, 33.88], [-3.73, 2.43, 33.81], [-1.53, 3.26, 32.53], [-3.7, 4.23, 32.34], [-3.08, 1.69, 31.68], [-1.99, 5.56, 31.54], [-10.56, 4.81, 43.51], [-11.56, 0.92, 43.59], [-8.97, 0.3, 42.88], [-0.66, 5.35, 42.67], [-10.83, 0.34, 41.38], [-0.63, 1.25, 41.39], [-0.05, 4.78, 40.55], [-11.47, 2.67, 40.49], [-10.57, 4.76, 39.21], [-11.48, 0.88, 39.16], [-8.96, 0.31, 38.34], [-0.64, 5.38, 38.3], [-10.82, 0.33, 37.0], [-0.62, 1.24, 36.94], [-0.04, 4.77, 36.12], [-11.46, 2.67, 36.08], [-10.56, 4.74, 34.79], [-11.47, 0.87, 34.72], [-8.94, 0.3, 33.89], [-0.63, 5.37, 33.84], [-10.78, 0.29, 32.62], [-0.59, 1.2, 32.45], [-12.27, 4.72, 31.72], [-11.43, 2.61, 31.6], [-4.37, 4.81, 43.51], [-5.36, 0.92, 43.59], [-2.77, 0.3, 42.88], [-6.85, 5.35, 42.67], [-4.64, 0.34, 41.38], [-6.82, 1.25, 41.39], [-6.24, 4.78, 40.55], [-5.28, 2.67, 40.49], [-4.37, 4.76, 39.21], [-5.28, 0.88, 39.16], [-2.77, 0.31, 38.34], [-6.84, 5.38, 38.3], [-4.63, 0.33, 37.0], [-6.82, 1.24, 36.94], [-6.24, 4.78, 36.12], [-5.26, 2.67, 36.07], [-4.37, 4.75, 34.78], [-5.28, 0.89, 34.72], [-2.74, 0.29, 33.88], [-6.83, 5.39, 33.86], [-4.61, 0.31, 32.61], [-6.79, 1.23, 32.42], [-6.15, 4.79, 31.7], [-5.26, 2.67, 31.65]], "largest_force_eV_per_A": 0.019}, "notes_on_the_results": {"warnings": ["The Fermi level has reached r²SCAN's own conduction band, whose carriers hold it back, so the barriers are less sure. The edges are read just behind the relaxed atoms.", "A negative barrier's size isn't reliable, since the edges were corrected after the charge had settled, and the k-mesh misses the band's extremum. It means that there is little or no barrier, and that the other is about the gap."]}, "run_times": ["structure search with the learned potential PET-MAD and D3 (168 atoms): 292 s on 16 vCPUs (AMD EPYC).", "r²SCAN+rVV10 potentials and edges of a bulk crystal in our DFT code (4 atoms): 6 s on 16 vCPUs (AMD EPYC).", "HSE06 band edges of a bulk crystal in our DFT code (4 atoms): 7 s on 16 vCPUs (AMD EPYC).", "r²SCAN+rVV10 relaxation of a slab in our DFT code, 5 runs (72 to 168 atoms): 114 to 974 s each on 16 vCPUs (AMD EPYC, Intel Xeon).", "r²SCAN+rVV10 single point of a slab in our DFT code, 2 runs (168 atoms): 377 to 615 s each on 60 vCPUs (AMD EPYC).", "r²SCAN+rVV10 single point of a slab in our DFT code, 3 runs (72 to 96 atoms): 134 to 208 s each on 16 vCPUs (AMD EPYC, Intel Xeon)."]}